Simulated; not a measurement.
{"formula": "ZrNi15Si4", "space_group": "P4/mmm", "property": "Bader charges", "method": {"name": "r²SCAN, with Bader's analysis of the density", "program": "our DFT code", "known_error": "In our tests on over 100 crystals, our DFT code's and VASP's mean charges of an element differed by 0.01 e in the median, and by about 0.3 e at most, in perchlorates, where our DFT code's match a calculation with all the electrons."}, "notes": ["Sites are numbered by element in the order of the structure's list, and are given only where an element's atoms differ by 0.05 e or more.", "A Bader charge is not an oxidation state: in a salt it's usually smaller, and in an alloy it also counts how the atoms share the space.", "Our own script averages the atoms' charges, and gives any maximum of the density on a bond between two like atoms of a non-metal or metalloid to those atoms.", "Electrons between the atoms, as in an electride, count as an atom's unless the density has a maximum there."], "structure": {"cell": {"a": 3.534, "c": 17.419}, "sites": [["Zr", "1a", 0, 0, 0], ["Ni", "1c", 0.5, 0.5, 0], ["Ni", "2e", 0, 0.5, 0.5], ["Ni", "2h", 0.5, 0.5, 0.2087], ["Ni", "2h", 0.5, 0.5, 0.4025], ["Ni", "4i", 0, 0.5, 0.1122], ["Ni", "4i", 0, 0.5, 0.3051], ["Si", "2g", 0, 0, 0.2081], ["Si", "2g", 0, 0, 0.4029]], "relaxed_in": "r²SCAN", "starting_structure": "a guess, made by putting other elements into a known structure and scaling its cell"}, "values": {"mean_charges_e": {"Zr": 1.54, "Ni": -0.22, "Si": 0.43}, "charges_of_unlike_sites_e": {"Ni1": -0.57, "Ni2": -0.16, "Ni3": -0.12, "Ni4": -0.11, "Ni5": -0.32, "Ni6": -0.16}, "mean_basin_volumes_Å3": {"Zr": 11.6, "Ni": 10.8, "Si": 10.9}}, "ground_state": {"method": "r²SCAN", "program": "our DFT code", "energy_above_hull_meV_per_atom": 30, "magnetic_order": "none"}, "run_times": {"this_property": ["Our DFT code, r²SCAN single point with Bader charges (20 atoms, 1,014 k-points): 92 s on 16 vCPUs (Intel Xeon)."]}}